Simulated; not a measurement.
{"title": "Ordered monolayers of R–COOH (R = octadecyl) on bare rutile GeO₂(110)", "method": "Plane-wave PAW DFT in VASP 6.6.1, at 0 K with no vibrations. rev-vdW-DF2 relaxed the structures, and r²SCAN+rVV10, optB88-vdW and BEEF-vdW are single points on those. The three vdW-DFs use VASP's recommended PAW datasets at 500 eV, and r²SCAN+rVV10 harder ones at 600 eV. The single points have real-space projectors, a dipole correction and on a metal a finer mesh of k-points than the relaxations. Smearing is Gaussian, of 0.15 eV on a metal and otherwise 0.03, and energies are extrapolated to none. At each density, rigid molecules with extended chains were packed from random starts, the learned potential PET-MAD-S with D3 relaxed and varied the best of those, and DFT relaxed the lowest few. The free molecule is the lowest of up to four conformers, with its chain extended. A second search on the potential began from the lowest arrangements of the heads and their protons that it had found with ethyl tails.", "known_errors": "This kind of calculation missed our marks against measured monolayers, each of which was compared at its measured density, or else at the one with the lowest energy per molecule. For 33 layers the change of work function was off by 0.5 to 0.6 eV (69 to 87%, by the functional), mostly too negative, which is about as poor as guessing one value. Only 8 of those were measured from a clean face, and there rev-vdW-DF2 was off by 0.4 eV (56%). The tilts of 22 were off by 23° (109%), mostly too large. The thicknesses of 13 were off by 18%, and the densities of 18 by 19%, both mostly too small. The energies are unchecked. A second, harder search of 55 random layers found a packing over 0.1 eV lower for 3 of them, by up to 0.3 eV (16%). It moved their changes of work function, which depend strongly on the packing, by about 0.14 eV (12%) on average, and by up to 1.6 eV. Finer k-points moved 16 layers' energies by at most 0.02 eV (0.3% on average). The layer is a perfect crystal with at most three molecules in its cell, on a flat face. So small a cell can space the heads unevenly, which overstates a layer's crowding. A real layer has disordered chains, domains and pinholes, and may rebuild the face, as thiolates do on Cu, Ag and Au by binding adatoms. The search started from the stated form of the head, with acidic protons free to move, so another form may be lower. No barrier to forming the layer, or to its falling apart, was calculated. The energies leave out the entropy that a gas loses on binding, and any solvent, so they don't by themselves say which density forms. ", "face": {"name": "bare rutile GeO₂(110)", "made": "The slab was cut from the bulk crystal, with 4 trilayers, of which the lowest 2 are held. Its back is bare and relaxed. It keeps the lattice constants of r²SCAN+rVV10, and was relaxed again in each layer's own cell.", "caveat": "Binding on this face changes with the number of layers. On the bare slab, split water is bound about 0.1 eV (7%) more weakly than with five or six."}, "molecule": {"formula": "C₁₉H₃₈O₂", "smiles": "OC(=O)CCCCCCCCCCCCCCCCCC", "R": "octadecyl"}, "equation": "R–COOH → RCOO* + H*", "notation": "* marks what is on the face, and a negative energy is downhill from the clean face and the gas. The H* is on one of the face's anions. A tilt is from the face's normal, and the thickness runs from the clean face's highest atom to each molecule's highest, both other than H, and is averaged over the cell's molecules. The change of work function is that of the vacuum level over the face, against that under the slab. It leaves out band bending.", "layers": [{"molecules_per_nm²": 4.2, "area_per_molecule_Å²": 23.8, "molecules_in_the_cell": 3, "k_points": "2×2", "energy_of_the_equation_per_molecule_eV": {"rev-vdW-DF2": -3.15, "r²SCAN+rVV10": -3.45, "optB88-vdW": -3.88, "BEEF-vdW": -2.32}, "energy_per_area_in_rev-vdW-DF2_eV_per_nm²": -13.3, "change_of_work_function_eV": {"rev-vdW-DF2": -1.71, "r²SCAN+rVV10": -1.74, "optB88-vdW": -1.7, "BEEF-vdW": -1.64}, "tilt_of_each_tail_degrees": [43, 44, 44], "thickness_Å": 18.2, "gauche_bonds_within_the_cell's_tails": 0, "each_molecule's_bonds_to_the_face_Å": ["O–Ge 1.95", "O–Ge 2.08", "O–Ge 1.97, O–Ge 1.98"], "packings_relaxed_with_the_potential": 473, "DFT's_other_packings_above_it_eV_per_molecule": [0.02, 0.03, 0.03]}, {"molecules_per_nm²": 3.74, "area_per_molecule_Å²": 26.8, "molecules_in_the_cell": 2, "k_points": "2×3", "energy_of_the_equation_per_molecule_eV": {"rev-vdW-DF2": -3.4, "r²SCAN+rVV10": -3.71, "optB88-vdW": -4.12, "BEEF-vdW": -2.75}, "energy_per_area_in_rev-vdW-DF2_eV_per_nm²": -12.7, "change_of_work_function_eV": {"rev-vdW-DF2": -2.48, "r²SCAN+rVV10": -2.54, "optB88-vdW": -2.47, "BEEF-vdW": -2.41}, "tilt_of_each_tail_degrees": [49, 48], "thickness_Å": 16.7, "gauche_bonds_within_the_cell's_tails": 0, "each_molecule's_bonds_to_the_face_Å": ["O–Ge 2.05", "O–Ge 1.99, O–Ge 2.01"], "packings_relaxed_with_the_potential": 479, "DFT's_other_packings_above_it_eV_per_molecule": [0.0, 0.02]}, {"molecules_per_nm²": 2.8, "area_per_molecule_Å²": 35.7, "molecules_in_the_cell": 1, "k_points": "3×3", "energy_of_the_equation_per_molecule_eV": {"rev-vdW-DF2": -3.4, "r²SCAN+rVV10": -3.82, "optB88-vdW": -4.1, "BEEF-vdW": -2.63}, "energy_per_area_in_rev-vdW-DF2_eV_per_nm²": -9.5, "change_of_work_function_eV": {"rev-vdW-DF2": -2.52, "r²SCAN+rVV10": -2.6, "optB88-vdW": -2.52, "BEEF-vdW": -2.47}, "tilt_of_each_tail_degrees": [62], "thickness_Å": 13.0, "gauche_bonds_within_the_cell's_tails": 0, "each_molecule's_bonds_to_the_face_Å": ["O–Ge 2.01, O–Ge 2.02"], "packings_relaxed_with_the_potential": 239, "DFT's_other_packings_above_it_eV_per_molecule": [0.01, 0.04]}], "between_the_densities": {"molecules_per_nm²_with_the_lowest_energy_per_molecule": {"rev-vdW-DF2": 3.74, "r²SCAN+rVV10": 2.8, "optB88-vdW": 3.74, "BEEF-vdW": 3.74}, "one_density_is_within_0.05_eV_of_the_lowest_in_every_method": false, "energy_of_each_added_molecule_eV": {"from 2.80 to 3.74 per nm²": {"rev-vdW-DF2": -3.4, "r²SCAN+rVV10": -3.4, "optB88-vdW": -4.2, "BEEF-vdW": -3.1}, "from 3.74 to 4.20 per nm²": {"rev-vdW-DF2": -1.2, "r²SCAN+rVV10": -1.3, "optB88-vdW": -2.0, "BEEF-vdW": 1.1}}, "note": "An added molecule's energy is a small difference between two layers, which magnifies their errors several times."}, "structure_of_one_layer": {"molecules_per_nm²": 4.2, "cell_Å": [[1.008, 8.402, 0.0], [-8.294, 1.68, 0.0], [0.0, 0.0, 54.0]], "atoms_Å": ["O -5.47 7.56 1.00 held", "Ge -3.64 5.04 2.46 held", "Ge -4.30 8.40 2.07 held", "O -3.16 6.82 2.16 held", "O -6.46 1.58 2.16 held", "O -5.47 7.56 3.44 held", "O -3.65 5.04 4.26 held", "Ge -5.47 7.56 5.28 held", "Ge -4.81 4.20 5.51 held", "O -5.02 9.39 5.39 held", "O -3.59 7.41 5.39 held", "O -3.65 5.04 6.68 held", "O -5.47 7.56 7.30", "Ge -3.64 5.04 8.62", "Ge -4.30 8.40 8.51", "O -3.19 6.86 8.56", "O -6.43 1.54 8.58", "O -5.45 7.56 9.76", "O -3.60 5.03 10.49", "Ge -5.47 7.53 11.67", "Ge -4.75 4.23 11.76", "O -5.05 9.37 11.75", "O -3.60 7.45 11.83", "O -3.68 5.05 12.97", "O 0.50 4.20 1.00 held", "Ge -5.97 3.36 2.46 held", "Ge -6.63 6.72 2.07 held", "O -5.48 5.14 2.16 held", "O 0.52 6.62 2.16 held", "O 0.50 4.20 3.44 held", "O -5.97 3.36 4.26 held", "Ge 0.50 4.20 5.28 held", "Ge -7.13 2.52 5.51 held", "O -7.34 7.71 5.39 held", "O -5.92 5.73 5.39 held", "O -5.97 3.36 6.68 held", "O 0.50 4.19 7.30", "Ge -5.96 3.36 8.63", "Ge -6.63 6.72 8.51", "O -5.51 5.17 8.58", "O 0.55 6.58 8.58", "O 0.48 4.21 9.76", "O -5.92 3.33 10.54", "Ge 0.53 4.20 11.66", "Ge -7.13 2.51 11.72", "O -7.34 7.72 11.64", "O -5.91 5.71 11.58", "O -5.97 3.35 13.02", "O -4.15 0.84 1.00 held", "Ge -1.32 6.72 2.46 held", "Ge -2.99 1.68 2.07 held", "O -0.83 8.50 2.16 held", "O -4.13 3.26 2.16 held", "O -3.14 9.24 3.44 held", "O -1.32 6.72 4.26 held", "Ge -3.14 9.24 5.28 held", "Ge -2.48 5.88 5.51 held", "O -3.70 2.67 5.39 held", "O -2.27 0.69 5.39 held", "O -1.32 6.72 6.68 held", "O -4.14 0.84 7.31", "Ge -1.32 6.71 8.63", "Ge -2.98 1.68 8.55", "O -0.87 8.53 8.60", "O -4.10 3.22 8.57", "O -4.16 0.84 9.79", "O -1.35 6.68 10.53", "Ge -4.17 0.85 11.70", "Ge -2.51 5.84 11.83", "O -3.67 2.65 11.77", "O -2.30 0.66 11.72", "O -1.29 6.69 13.00", "O -1.82 2.52 1.00 held", "Ge -0.00 -0.00 2.46 held", "Ge -0.66 3.36 2.07 held", "O -7.81 3.46 2.16 held", "O -1.81 4.94 2.16 held", "O -1.82 2.52 3.44 held", "O -0.00 -0.00 4.26 held", "Ge -1.82 2.52 5.28 held", "Ge -0.16 7.56 5.51 held", "O -1.38 4.35 5.39 held", "O 0.05 2.37 5.39 held", "O 1.01 8.40 6.68 held", "O -1.82 2.50 7.31", "Ge -0.00 -0.00 8.62", "Ge -0.67 3.35 8.52", "O -7.83 3.49 8.59", "O -1.77 4.90 8.55", "O -1.82 2.52 9.81", "O -0.02 0.01 10.52", "Ge -1.80 2.50 11.77", "Ge -0.18 7.53 11.72", "O -1.33 4.30 11.86", "O 0.10 2.38 11.71", "O -0.02 0.00 13.00", "O 0.56 10.38 15.57", "C -0.24 10.98 14.85", "O -0.55 10.45 13.65", "C -0.96 12.23 15.26", "C -1.04 12.41 16.77", "C -1.77 13.69 17.15", "C -1.94 13.85 18.66", "C -2.63 15.16 19.03", "C -2.84 15.34 20.53", "C -3.52 16.66 20.88", "C -3.72 16.87 22.38", "C -4.41 18.18 22.73", "C -4.60 18.39 24.23", "C -5.28 19.70 24.58", "C -5.47 19.90 26.08", "C -6.16 21.22 26.43", "C -6.34 21.43 27.94", "C -7.03 22.75 28.28", "C -7.21 22.98 29.78", "C -7.91 24.30 30.11", "C -8.05 24.57 31.60", "H -1.96 12.25 14.80", "H -0.43 13.08 14.79", "H -0.02 12.41 17.20", "H -1.55 11.53 17.22", "H -2.77 13.69 16.67", "H -1.24 14.56 16.73", "H -2.52 13.00 19.07", "H -0.95 13.81 19.15", "H -3.62 15.21 18.52", "H -2.04 16.01 18.64", "H -1.86 15.29 21.04", "H -3.43 14.50 20.93", "H -2.93 17.51 20.47", "H -4.51 16.71 20.37", "H -4.31 16.02 22.79", "H -2.74 16.82 22.89", "H -3.82 19.03 22.31", "H -5.39 18.23 22.22", "H -3.61 18.34 24.73", "H -5.19 17.54 24.64", "H -4.70 20.55 24.16", "H -6.27 19.75 24.08", "H -4.49 19.86 26.58", "H -6.06 19.06 26.49", "H -5.58 22.07 26.01", "H -7.15 21.26 25.93", "H -5.35 21.39 28.43", "H -6.93 20.59 28.36", "H -6.46 23.59 27.85", "H -8.03 22.78 27.79", "H -7.78 22.14 30.22", "H -6.22 22.96 30.28", "H -7.34 25.13 29.63", "H -8.90 24.31 29.63", "H -8.56 25.52 31.80", "H -7.06 24.62 32.09", "H -8.63 23.77 32.10", "O -3.31 -0.45 14.82", "C -4.07 0.56 14.80", "O -4.44 1.18 13.73", "C -4.57 1.03 16.16", "C -5.36 2.33 16.32", "C -5.63 2.58 17.81", "C -6.34 3.89 18.16", "C -6.56 4.07 19.67", "C -7.24 5.38 20.05", "C -7.44 5.57 21.56", "C -8.12 6.89 21.93", "C -8.32 7.09 23.43", "C -9.00 8.42 23.79", "C -9.21 8.62 25.29", "C -9.89 9.95 25.64", "C -10.08 10.15 27.15", "C -10.76 11.47 27.51", "C -10.94 11.67 29.02", "C -11.63 12.99 29.38", "C -11.79 13.20 30.89", "C -12.49 14.52 31.24", "H -3.66 1.07 16.79", "H -5.15 0.19 16.56", "H -6.32 2.29 15.76", "H -4.79 3.18 15.90", "H -4.67 2.54 18.36", "H -6.23 1.73 18.21", "H -5.73 4.74 17.78", "H -7.31 3.94 17.63", "H -5.58 4.00 20.19", "H -7.15 3.22 20.05", "H -8.22 5.44 19.54", "H -6.65 6.23 19.66", "H -8.04 4.72 21.96", "H -6.46 5.50 22.07", "H -7.52 7.73 21.53", "H -9.10 6.95 21.42", "H -8.92 6.25 23.84", "H -7.34 7.03 23.95", "H -9.98 8.47 23.28", "H -8.40 9.25 23.38", "H -9.80 7.78 25.70", "H -8.23 8.57 25.80", "H -10.87 10.00 25.14", "H -9.29 10.79 25.23", "H -10.68 9.31 27.56", "H -9.10 10.10 27.65", "H -11.75 11.53 27.02", "H -10.17 12.31 27.10", "H -11.52 10.83 29.44", "H -9.95 11.63 29.51", "H -11.05 13.84 28.95", "H -12.62 13.03 28.90", "H -12.36 12.36 31.31", "H -10.79 13.17 31.37", "H -12.59 14.65 32.32", "H -13.50 14.56 30.79", "H -11.92 15.38 30.85", "O -7.51 6.00 13.62", "C -6.59 6.69 14.20", "O -5.67 7.38 13.63", "C -6.67 6.79 15.69", "C -7.38 8.11 16.04", "C -7.54 8.31 17.55", "C -8.25 9.62 17.88", "C -8.45 9.83 19.37", "C -9.14 11.15 19.70", "C -9.35 11.37 21.19", "C -10.03 12.69 21.53", "C -10.24 12.90 23.02", "C -10.92 14.22 23.37", "C -11.12 14.42 24.87", "C -11.80 15.74 25.22", "C -11.99 15.94 26.72", "C -12.67 17.26 27.08", "C -12.85 17.45 28.58", "C -13.54 18.77 28.95", "C -13.70 18.96 30.46", "C -14.41 20.26 30.83", "H -5.64 6.79 16.10", "H -7.22 5.92 16.08", "H -8.38 8.12 15.56", "H -6.82 8.96 15.61", "H -6.55 8.28 18.03", "H -8.11 7.46 17.97", "H -7.68 10.47 17.45", "H -9.22 9.64 17.36", "H -7.47 9.79 19.89", "H -9.05 9.00 19.79", "H -10.12 11.20 19.18", "H -8.54 11.99 19.28", "H -9.95 10.53 21.60", "H -8.37 11.32 21.71", "H -9.44 13.53 21.12", "H -11.01 12.74 21.01", "H -10.84 12.06 23.43", "H -9.26 12.84 23.54", "H -11.90 14.27 22.85", "H -10.32 15.06 22.96", "H -11.72 13.58 25.27", "H -10.14 14.37 25.38", "H -12.78 15.80 24.71", "H -11.20 16.58 24.81", "H -12.58 15.10 27.13", "H -11.00 15.88 27.22", "H -13.65 17.31 26.58", "H -12.08 18.10 26.67", "H -13.43 16.61 28.99", "H -11.86 17.41 29.08", "H -12.96 19.62 28.53", "H -14.53 18.81 28.47", "H -14.25 18.10 30.88", "H -12.70 18.93 30.94", "H -14.48 20.40 31.92", "H -15.43 20.28 30.42", "H -13.88 21.13 30.41", "H -1.77 7.33 13.77", "H -0.55 0.73 13.49", "H -5.47 2.65 13.54"]}, "run_times": ["rev-vdW-DF2 relaxation of a molecule in VASP, with the learned potential PET-MAD-S choosing the steps, 2 runs (59 atoms): 527 to 528 s each on 32 vCPUs (AMD EPYC).", "single points of a molecule in VASP, in rev-vdW-DF2, optB88-vdW, BEEF-vdW (59 atoms): 360 s on 32 vCPUs (Intel Xeon).", "single points of a molecule in VASP, in r²SCAN+rVV10 (59 atoms): 431 s on 32 vCPUs (AMD EPYC).", "search over packings with the learned potential PET-MAD-S and D3, 12 runs (94 to 273 atoms): 839 to 5,087 s each on 32 vCPUs (AMD EPYC, Intel Xeon).", "rev-vdW-DF2 relaxation in VASP, with the learned potential PET-MAD-S choosing the steps, 16 runs (72 to 273 atoms): 536 to 7,414 s each on 32 vCPUs (AMD EPYC, Intel Xeon).", "single points in VASP, in rev-vdW-DF2, optB88-vdW, BEEF-vdW, 5 runs (72 to 273 atoms): 759 to 2,862 s each on 32 vCPUs (AMD EPYC, Intel Xeon).", "single points in VASP, in r²SCAN+rVV10, 6 runs (48 to 273 atoms): 962 to 3,230 s each on 32 vCPUs (AMD EPYC).", "single points in VASP, in rev-vdW-DF2, with spin, 3 runs (107 to 273 atoms): 776 to 1,506 s each on 32 vCPUs (AMD EPYC).", "search over packings with the learned potential PET-MAD-S and D3, 6 runs (59 to 107 atoms): 228 to 563 s each on 16 vCPUs (AMD EPYC, Intel Xeon).", "rev-vdW-DF2 relaxation in VASP, with the learned potential PET-MAD-S choosing the steps, 3 runs (48 atoms): 730 to 1,135 s each on 16 vCPUs (AMD EPYC, Intel Xeon).", "single points in VASP, in rev-vdW-DF2, optB88-vdW, BEEF-vdW (48 atoms): 2,046 s on 16 vCPUs (Intel Xeon)."]}